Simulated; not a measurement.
{"formula": "YPt6B2", "space_group": "P6/mmm", "property": "plasma frequency and Fermi velocity", "method": {"name": "r²SCAN", "program": "The DFT code and BoltzTraP2 26.3.1", "known_error": "In our tests on 28 metals, its plasma frequencies missed the measured ones by 13% in the median and were mostly too high, most of all in the magnets Fe and FeSn, at 1.7 and 2.6 times the measured."}, "notes": ["BoltzTraP2 interpolated the bands from 133 irreducible k-points. The sums over the Fermi surface are at 300 K, without spin–orbit coupling. The plasma frequency is Drude's, unscreened. All electrons are taken to have one mean free path λ, which isn't calculated. Correlations that make electrons heavier are left out."], "structure": {"cell": {"a": 5.547, "c": 5.523}, "sites": [["Y", "1a", 0, 0, 0], ["Pt", "6i", 0.5, 0, 0.2454], ["B", "2d", "1/3", "2/3", 0.5]], "relaxed_in": "r²SCAN", "starting_structure": "a guess, made by putting other elements into another crystal's structure, and relaxing or resizing it with learned potentials"}, "values": {"plasma_frequency_eV": 5.5, "rms_fermi_velocity_1e5_m_per_s": 8.09, "resistivity_times_mean_free_path_1e-16_ohm_m2": 13.8, "lowest_plasma_frequency_eV": 5.3, "highest_plasma_frequency_eV": 5.87, "resistivity_times_mean_free_path_along_best_axis_1e-16_ohm_m2": 11.4, "resistivity_times_mean_free_path_along_worst_axis_1e-16_ohm_m2": 15.5}, "ground_state": {"method": "r²SCAN", "program": "dft", "energy_above_hull_meV_per_atom": 0, "magnetic_order": "none"}, "notes_on_the_results": {"notes": ["The plasma frequency is 5.30 eV in the ab plane and 5.87 along c, with a root mean square of 5.50. On their own k-mesh, these sums have 0.29 states per eV and atom at the Fermi level.", "The resistivity times λ is 15.5 × 10⁻¹⁶ Ω m² in the ab plane and 11.4 along c, with a harmonic mean of 13.8."]}, "run_times": {"this_property": ["r²SCAN single point with band energies, 2 runs (9 atoms, 7×7×7 k-mesh): 14 s (bands at 60 k-points) and 20 s (bands at 133 k-points) on 4 vCPUs (AMD EPYC).", "r²SCAN single point with band energies (9 atoms, 7×7×7 k-mesh, bands at 320 k-points): 13 s on 16 vCPUs (AMD EPYC).", "BoltzTraP2, band interpolation and Boltzmann transport, 2 runs (9 atoms, 7 bands): 13 s (60 irreducible k-points) and 20 s (133 irreducible k-points) on 4 vCPUs (AMD EPYC).", "Together these used 7.9 vCPU-minutes."]}}